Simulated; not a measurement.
{"series": "Adsorption of the compounds MF6 on hydroxylated bixbyite In₂O₃(111), with 3.4 bridging OH per nm²", "what_changes": "the central atom M", "about": "These values are gathered from the members' own records, and the series may have further members that aren't given here. A pair of members is compared in the methods that have both. The methods disagree on it if two put it in opposite orders, each by more than any stated margin, and it's otherwise too close to tell if one is within that margin. Signs are counted likewise. A percentage is null where the mean size is within the margin. Agreement between methods doesn't show that they're right.", "quantities": [{"quantity": "adsorption energy, in eV", "methods_and_checks": ["Plane-wave PAW DFT, with one adsorbate in a periodic slab's cell. A learned potential proposed the poses, r²SCAN+rVV10 relaxed the best, and the other functionals took its lowest structure, which they relaxed again on metals and left as it was elsewhere, so another form may be lower in them. Each value is for the lowest structure found in which the adsorbate stays whole, counted from the clean slab and the free adsorbate, and is negative for binding. A member that reacted in every start, or in effect in its lowest structure, is missing. Reactions weren't searched for and no barrier was calculated, so a member with no remark on a lower product may be only metastable too. Members can also differ in their cell, as each one's coverage shows, and unlike surfaces in their slab's thickness and in how fully they're ended."], "members": [{"member": "SF6", "note": "0.6 per nm²; no bond to the surface; its class is unchecked against measurements", "r²SCAN+rVV10": -0.41, "rev-vdW-DF2": -0.25, "RPBE-D3": -0.25, "HSE06-D3": -0.37, "ωB97M-V": -0.4}, {"member": "MoF6", "note": "0.6 per nm²; Mo bonded to the surface's O at 1.80 Å, hydrogen-bonded, with 1 In–O bond of the slab opened; the search also met a lower product of a reaction, at -3.15 eV in r²SCAN+rVV10; its class is unchecked against measurements", "r²SCAN+rVV10": -2.2, "rev-vdW-DF2": -1.53, "RPBE-D3": -1.21, "HSE06-D3": -2.05, "ωB97M-V": -2.18}, {"member": "WF6", "note": "0.6 per nm²; W bonded to the surface's O at 1.78 Å, with 1 In–O and 1 O–H bonds of the slab opened; the search also met a lower product of a reaction, at -2.57 eV in r²SCAN+rVV10; its class is unchecked against measurements", "r²SCAN+rVV10": -2.3, "rev-vdW-DF2": -1.57, "RPBE-D3": -1.19, "HSE06-D3": -2.2, "ωB97M-V": -2.35}], "agreement": {"margin": 0.05, "all methods": {"on_each_member's_sign": {"agree": 3, "disagree": 0}, "on_each_pair's_order": {"agree": 2, "disagree": 0, "too_close_to_tell": 1}}, "rev-vdW-DF2 against r²SCAN+rVV10": {"on_each_member's_sign": {"agree": 3, "disagree": 0}, "on_each_pair's_order": {"agree": 2, "disagree": 0, "too_close_to_tell": 1}, "mean_difference": 0.52, "mean_absolute_difference_as_percent_of_the_mean_size": 31.8, "mean_absolute_difference_in_changes_between_members_as_percent_of_their_mean_size": 30.2}, "RPBE-D3 against r²SCAN+rVV10": {"on_each_member's_sign": {"agree": 3, "disagree": 0}, "on_each_pair's_order": {"agree": 2, "disagree": 0, "too_close_to_tell": 1}, "mean_difference": 0.753, "mean_absolute_difference_as_percent_of_the_mean_size": 46.0, "mean_absolute_difference_in_changes_between_members_as_percent_of_their_mean_size": 50.3}, "HSE06-D3 against r²SCAN+rVV10": {"on_each_member's_sign": {"agree": 3, "disagree": 0}, "on_each_pair's_order": {"agree": 3, "disagree": 0}, "mean_difference": 0.0967, "mean_absolute_difference_as_percent_of_the_mean_size": 5.9, "mean_absolute_difference_in_changes_between_members_as_percent_of_their_mean_size": 5.8}, "ωB97M-V against r²SCAN+rVV10": {"on_each_member's_sign": {"agree": 3, "disagree": 0}, "on_each_pair's_order": {"agree": 3, "disagree": 0}, "mean_difference": -0.00667, "mean_absolute_difference_as_percent_of_the_mean_size": 1.6, "mean_absolute_difference_in_changes_between_members_as_percent_of_their_mean_size": 3.7}}}]}